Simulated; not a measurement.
{"formula": "Ta3Ru5", "space_group": "Pbam", "property": "plasma frequency and Fermi velocity", "method": {"name": "r²SCAN", "program": "The DFT code and BoltzTraP2 26.3.1", "known_error": "In our tests on 28 metals, its plasma frequencies missed the measured ones by 13% in the median and were mostly too high, most of all in the magnets Fe and FeSn, at 1.7 and 2.6 times the measured."}, "notes": ["BoltzTraP2 interpolated the bands from 990 irreducible k-points. The sums over the Fermi surface are at 300 K, without spin–orbit coupling. The plasma frequency is Drude's, unscreened. All electrons are taken to have one mean free path λ, which isn't calculated. Correlations that make electrons heavier are left out."], "structure": {"cell": {"a": 5.407, "b": 10.481, "c": 4.298}, "sites": [["Ta", "2a", 0, 0, 0], ["Ta", "4h", 0.1507, 0.3578, 0.5], ["Ru", "2c", 0, 0.5, 0], ["Ru", "4g", 0.1276, 0.7642, 0], ["Ru", "4h", 0.1742, 0.1082, 0.5]], "relaxed_in": "r²SCAN", "starting_structure": "a guess, made by putting other elements into another crystal's structure, and relaxing or resizing it with learned potentials"}, "values": {"plasma_frequency_eV": 3.32, "rms_fermi_velocity_1e5_m_per_s": 4.51, "resistivity_times_mean_free_path_1e-16_ohm_m2": 21.5, "lowest_plasma_frequency_eV": 2.59, "highest_plasma_frequency_eV": 3.72, "resistivity_times_mean_free_path_along_best_axis_1e-16_ohm_m2": 17.3, "resistivity_times_mean_free_path_along_worst_axis_1e-16_ohm_m2": 34.2}, "ground_state": {"method": "r²SCAN", "program": "dft", "energy_above_hull_meV_per_atom": 0, "magnetic_order": "none"}, "notes_on_the_results": {"notes": ["The plasma frequency is 3.72 eV along a, 3.54 along c and 2.59 along b, with a root mean square of 3.32. On their own k-mesh, these sums have 0.32 states per eV and atom at the Fermi level.", "The resistivity times λ is 17.3 × 10⁻¹⁶ Ω m² along a, 19.0 along c and 34.2 along b, with a harmonic mean of 21.5."]}, "run_times": {"this_property": ["r²SCAN single point with band energies, 8 runs (16 atoms, 180 k-points): from 17 s (bands at 64 k-points) to 57 s (bands at 320 k-points) on 16 vCPUs (Intel Xeon), summing to 5.0 min.", "BoltzTraP2, band interpolation and Boltzmann transport, 4 runs (16 atoms, 9 bands): from 2 s (64 irreducible k-points) to 6 s (990 irreducible k-points) on 4 vCPUs (AMD EPYC), summing to 14 s.", "Together these used 82 vCPU-minutes."]}}